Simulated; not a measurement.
{"formula": "As2Se", "space_group": "P-3m1", "property": "orbital make-up of the electronic states", "method": {"name": "r²SCAN+rVV10, with Löwdin's projections of the states", "program": "our DFT code", "known_error": "In our tests on 61 crystals, our DFT code and VASP agreed within 0.05 eV on a centre and 1 point on a share nine times in ten, but another choice of orbitals often changes a share by 10 to 60% of itself, and typically moves a centre by 0.1 eV, or by 0.3 for an early metal's d and 0.7 for a metal's p."}, "notes": ["Our DFT code projects the states on free atoms' orbitals, made orthogonal by Löwdin's method, and our own script averages over energy, so counts and shares are approximate.", "A shell's centre is the mean energy of the middle 80% of its filled states, over all its element's atoms, and its marks are the means around their 10% and 90% points. Its count includes its share of the bonds, so a formally empty shell has one too.", "Energies are from the Fermi level, and states are counted down to −17 eV. A shell may have gaps between its marks, so its centre is a mean and needn't be a level. Weight in a distant band can pull a mark far out, and the centre too.", "Densities of states are of both spins, and are converged to about 5%, except beside narrow peaks and in dips. Those at the Fermi level are averaged over about 0.1 eV, so beside a steep edge they take in its tail.", "The rest of the states lies in shells that aren't named, such as most elements' outer s, or in no orbital, as between the atoms.", "These states are calculated without spin–orbit coupling, which would split Se 4p."], "caution": "The crystal's structure or ground state is in some doubt; see the notes after the results.", "values": {"filled_shells": {"As 4s": {"electrons_per_atom": 1.8, "centre_eV": -11.25, "lower_mark_eV": -14.8, "upper_mark_eV": -4.1}, "As 4p": {"electrons_per_atom": 3.0, "centre_eV": -4.58, "lower_mark_eV": null, "upper_mark_eV": -2.0}, "Se 4p": {"electrons_per_atom": 4.3, "centre_eV": -3.92, "lower_mark_eV": -7.9, "upper_mark_eV": -1.6}}, "states_at_the_fermi_level_per_eV_per_atom": 0.067, "mean_states_per_eV_per_atom_in_ranges_from_the_fermi_level": {"−1.5 to 0 eV": 0.19, "−0.3 to 0 eV": 0.055, "0 to 0.3 eV": 0.1, "0 to 1.5 eV": 0.54}, "shares_at_the_fermi_level_percent": {"As 4p": 71, "Se 4p": 10, "As 4s": 10, "the rest": 10}, "states_at_the_fermi_level_per_eV_per_atom_of_its_element": {"As 4s": 0.01, "As 4p": 0.071, "Se 4p": 0.02}}, "structure": {"cell": {"a": 3.748, "c": 16.907}, "sites": [["As", "2c", 0, 0, 0.3549], ["As", "2d", "1/3", "2/3", 0.1035], ["As", "2d", "1/3", "2/3", 0.4316], ["Se", "1a", 0, 0, 0], ["Se", "2d", "1/3", "2/3", 0.8101]], "relaxed_in": "r²SCAN+rVV10", "starting_structure": "a guess, made by putting other elements into a structure that a learned potential had relaxed, and scaling its cell"}, "ground_state": {"method": "r²SCAN+rVV10", "program": "our DFT code", "energy_above_hull_meV_per_atom": 27, "magnetic_order": "none"}, "notes_on_the_results": {"notes": ["Part of As 4p lies far down, among the s bands, which pull its lower mark down to −10.6 eV, so that isn't given as a value.", "Within 1.5 eV of the Fermi level the density of states, per eV and atom and averaged over about 0.1 eV, is highest (0.84) at +1.05 eV. Within 1.5 eV of the Fermi level it is lowest (0.044) at −0.35 eV.", "The remaining notes are on the crystal's structure and ground state.", "The ground state's bands, in r²SCAN+rVV10, touch or overlap only slightly, and that functional can close a real gap."]}, "run_times": {"this_property": ["Our DFT code, r²SCAN+rVV10 single point with density of states (9 atoms, 363 k-points, 1,600-point k-mesh for the density of states): 15 s on 16 vCPUs (AMD EPYC)."]}}